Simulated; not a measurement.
{"material": "Pnma Sb₂S₃(100) on R3c BiFeO₃(11-20)", "family": "junctions of semiconductors and insulators", "design": {"substrate": "BiFeO3", "film": "Sb2S3", "fit": 1}, "method": "One abrupt interface between two stoichiometric slabs in vacuum, at 0 K, with the film strained to the substrate. Indices are on the axes of each space group's standard setting. Each crystal was relaxed beforehand in r²SCAN+rVV10 in VASP. The learned potential PET-MAD ranked its faces and endings, and with D3 chose the arrangement, and but for magnetic metals and some other magnets set the film's thinning and inner displacements and each slab's far face, which DFT holds as they are. r²SCAN+rVV10 in our DFT code (PAW, 480 eV, dipole correction) relaxed up to 6 Å on each side of the interface, and the same atoms of each slab alone, for up to three pairs of endings. The values are those of the pair with the highest work of separation less the cost of its two cuts, which is the potential's less what the bare slabs gain in DFT. Band edges are those of the unstrained bulk crystals in HSE06, plus any spin–orbit shift from r²SCAN in VASP, lined up by the atoms' potentials in each slab's middle, and followed to the interface along any field there.", "check_against_measurements": {"summary": "The valence offsets were compared with published measurements on 103 pairs, whatever face was measured, and the conduction offsets on 40, many of them derived from measured gaps. They were 0.91 and 0.93 eV off (root mean square). Half of the valence offsets were within 0.38 eV, but 19 missed by over 1 eV, and the worst by 3.9 eV. Sorted afterwards, those with a face that is said to be made neutral by a partly filled plane, or with a warning of a field, did no better than predicting no change, and those with a gap of over 6 eV were about 1.2 eV off. The work and the dipole are unchecked. About a fifth of the library was added after this comparison: most of its magnets, ordered alloys and semimetals, every crystal of over 24 atoms, and those with Pr, Nd or a noble gas.", "properties": {"valence offset": {"bar": "missed, with a mean error in a change of 0.92 eV, against a bar of 0.35 and 1.76 for predicting no change", "least_change_taken_as_resolved": "0.95 eV"}, "conduction offset": {"bar": "missed, with a mean error in a change of 0.70 eV, against a bar of 0.35 and 1.42 for predicting no change", "least_change_taken_as_resolved": "0.95 eV"}}}, "known_limit": "Our DFT code often warns that a k-mesh, which is shifted off Γ, lacks the crystal's symmetry. For 107 bulk crystals with that warning, the HSE06 gaps were within 0.1 eV of VASP's. Its effect on the slabs is untested.", "warnings": ["HSE06 can miss a magnet's gap by over 1 eV. It makes those of iron(III)'s and chromium(III)'s oxides too wide, and those of manganese(II)'s compounds too narrow.", "Nothing tests how far the two crystals would react in time, or whether this interface could be grown. Other faces, endings or oxygen contents can give very different values."], "caution": "Some of these results are doubtful; see the notes after them.", "substrate": {"formula": "BiFeO3", "space_group": "R3c", "lattice_lengths_A": [5.558, 5.558, 13.717], "face": "(11-20)", "cells_in_the_ending": 1, "outer_planes_before_relaxing": "O, O at 0.4 Å, O at 1.1 Å, Bi₂Fe₂ at 1.5 Å (the cut goes through a plane of O₃, and leaves it partly filled, with O)", "on_the_relaxed_bare_face": "each element's outermost atom lies at a depth of 0.0 Å for O, 1.1 Å for Bi and 1.5 Å for Fe", "space_group_note": "The group is that without the spins. The cell was relaxed in a magnetic order of lower symmetry.", "hse06_gap_eV": 3.38, "r2scan_rvv10_gap_without_spin_orbit_coupling_eV": 1.89, "spin_orbit_coupling_included": false, "bare_ionisation_energy_eV": 7.32, "bare_electron_affinity_eV": 3.94}, "film": {"formula": "Sb2S3", "space_group": "Pnma", "lattice_lengths_A": [11.443, 3.839, 11.22], "face": "(100)", "cells_in_the_ending": 1, "outer_planes_before_relaxing": "S, SbS at 0.8 Å, SbS at 1.9 Å, SbS at 2.8 Å", "on_the_relaxed_bare_face": "each element's outermost atom lies at a depth of 0.0 Å for S and 0.7 Å for Sb", "note": "The lattice lengths are the unstrained crystal's, and the bare levels the strained film's.", "hse06_gap_eV": 1.78, "r2scan_rvv10_gap_without_spin_orbit_coupling_eV": 1.47, "spin_orbit_coupling_included": true, "bare_ionisation_energy_eV": 5.81, "bare_electron_affinity_eV": 4.03}, "fit": "2 cells of Sb₂S₃(100) on 2 of BiFeO₃(11-20), with [010] along [2-201], in 88.0 Å² and 220 atoms; the film is strained by +2.7% and −0.5% in the plane and −0.6% along its normal", "values": {"valence_offset_eV": 1.17, "conduction_offset_eV": -0.43, "work_of_separation_J_per_m2": 0.59, "shortest_distance_across_A": 2.15, "interface_dipole_eV": -0.34, "alignment": "straddling (type I), with the lower conduction edge in Sb₂S₃ and the higher valence edge in Sb₂S₃"}, "standard_errors": {"work_of_separation_J_per_m2": 0.03, "valence_offset_eV": 0.2, "conduction_offset_eV": 0.2, "interface_dipole_eV": 0.22, "shortest_distance_across_A": 0.05}, "definitions": {"valence_offset_eV": "The film's valence edge less the substrate's.", "conduction_offset_eV": "The film's conduction edge less the substrate's.", "work_of_separation_J_per_m2": "The energy to part the interface into two relaxed slabs, with the film still strained.", "shortest_distance_across_A": "The shortest distance between an atom of the substrate and one of the film.", "interface_dipole_eV": "How far joining raises the film's levels against the substrate's, from where a common vacuum level puts them.", "standard_errors": "Rough allowances for tied endings, a field in a slab, charge in r²SCAN's bands or a semimetal's gap on the k-mesh. They aren't statistical, and leave out the method's own error."}, "search": ["the learned potential PET-MAD, with D3's dispersion, relaxed 48 placings of 3 pairs of endings, and has a work of separation of 0.57 J/m² for this one", "BiFeO₃ ends, before relaxing and in one cell of its face, in O, O at 0.4 Å, O at 1.1 Å, Bi₂Fe₂ at 1.5 Å (the cut goes through a plane of O₃, and leaves it partly filled, with O)", "Sb₂S₃ ends, before relaxing and in one cell of its face, in S, SbS at 0.8 Å, SbS at 1.9 Å, SbS at 2.8 Å", "the potential has no spin, and was given Ga in place of Fe"], "other_endings": ["in the same DFT with BiFeO₃ ending in O, O at 0.4 Å, O at 1.3 Å, Bi₂Fe₂ at 1.7 Å (the cut goes through a plane of O₂, and leaves it partly filled, with O), which ranks 0.03 J/m² behind: valence offset +1.57 eV, conduction offset −0.03 eV, dipole +0.10 eV and work of separation 0.54 J/m², with a bare ionisation energy of 7.28 eV for BiFeO₃ and Sb–O nearest across (its joined cell's furthest atom, of Bi, moved 1.28 Å; less sure, for a rearranged joined cell and a rearranged bare slab)", "in the same DFT with BiFeO₃ ending in O₂, O at 0.9 Å, Bi₂Fe₂ at 1.3 Å, O at 1.7 Å (the cut goes through a plane of O₃, and leaves it partly filled, with O₂), which ranks 0.10 J/m² behind: valence offset +1.26 eV, conduction offset −0.34 eV, dipole −0.12 eV and work of separation 0.43 J/m², with a bare ionisation energy of 7.19 eV for BiFeO₃ and Sb–O nearest across (its joined cell's furthest atom, of O, moved 1.27 Å; less sure, for a rearranged joined cell and the start of a reaction or of mixing)", "another pair of endings ties with the first, in this ranking or in the potential's alone, so its values could have come first"], "bonding": "shortest distance across 2.15 Å (Sb–O, the film's atom first); contacts within 1.17 times their covalent radii and 0.7 Å of both atoms' shortest: Sb–O 2.3 per nm² at 2.15–2.28 Å, S–Fe 1.1 per nm² at 2.53 Å, S–Bi 1.1 per nm² at 2.83 Å", "magnetism": ["bulk BiFeO₃ is antiferromagnetic, with 4.0 µB on Fe, which came lowest from 6 collinear starts in VASP's r²SCAN before it was relaxed, by 89 meV for each magnetic atom; longer and non-collinear orders weren't tried, and the real crystal's may differ", "in our DFT code's spheres, which differ from VASP's, its magnetic atoms nearest the interface have 3.5 to 3.7 µB on Fe, against 3.5 to 3.7 µB on Fe at the bare face; inside the slab they have 3.7 µB on Fe", "BiFeO₃'s cells are counted as magnetic ones, and its slab's moments needn't cancel", "BiFeO₃'s edges leave out spin–orbit coupling", "with spins started as in the bulk, the joined cell has 0.0 µB, and its parts 0.0"], "moments_of_the_structures_atoms_bohr_magnetons": [-0.18, 0.09, -0.06, 0.0, -0.0, 3.61, -3.5, 0.11, -0.01, 0.07, 0.03, -0.06, -0.07, -0.0, 0.0, 3.69, -3.69, 0.06, 0.05, 0.06, -0.08, -0.06, -0.06, -0.0, 0.0, 3.73, -3.74, 0.07, 0.07, 0.07, -0.06, -0.06, -0.06, -0.0, 0.0, 3.74, -3.74, 0.06, 0.06, 0.06, -0.07, -0.06, -0.06, -0.0, 0.0, 3.73, -3.72, 0.06, 0.06, 0.09, -0.05, -0.05, -0.05, 0.0, 0.0, 3.71, -3.67, 0.08, 0.07, -0.04, -0.07, -0.02, -0.09, 0.0, -0.0, 3.47, -3.59, 0.06, -0.1, 0.19, -0.18, 0.09, -0.06, 0.0, -0.0, 3.61, -3.5, 0.11, -0.01, 0.07, 0.03, -0.06, -0.07, -0.0, 0.0, 3.69, -3.69, 0.06, 0.05, 0.06, -0.08, -0.06, -0.06, -0.0, 0.0, 3.73, -3.74, 0.07, 0.07, 0.07, -0.06, -0.06, -0.06, -0.0, 0.0, 3.74, -3.74, 0.06, 0.07, 0.06, -0.07, -0.07, -0.07, -0.0, 0.0, 3.74, -3.74, 0.06, 0.06, 0.08, -0.06, -0.06, -0.06, -0.0, 0.0, 3.69, -3.68, 0.07, 0.03, 0.01, -0.02, 0.01, -0.08, -0.0, -0.0, 3.68, -3.73, 0.06, -0.09, 0.07, -0.0, -0.0, -0.0, 0.0, -0.0, -0.0, 0.0, 0.0, -0.0, 0.0, -0.0, -0.0, 0.0, 0.0, -0.0, -0.0, 0.0, 0.0, 0.0, 0.0, -0.0, 0.0, 0.0, 0.0, 0.0, -0.0, 0.0, 0.0, 0.0, 0.0, -0.0, 0.0, 0.01, 0.01, 0.0, 0.0, -0.0, -0.0, 0.0, 0.03, 0.0, -0.0, -0.0, 0.0, -0.0, -0.0, -0.0, 0.0, -0.0, 0.0, -0.0, -0.0, 0.0, -0.0, -0.0, 0.0, 0.0, -0.0, 0.0, -0.0, 0.0, -0.0, -0.0, -0.0, 0.0, 0.0, -0.0, 0.0, 0.0, 0.0, -0.0, -0.0, -0.0, 0.0, -0.0, 0.0, 0.0, -0.0, 0.0, -0.06], "structure": {"cell_A": [[0.056, 7.88, 0.0], [-11.172, 0.0, 0.0], [0.0, 0.0, 56.0]], "symbols": "O O O Bi Bi Fe Fe O O O O O O Bi Bi Fe Fe O O O O O O Bi Bi Fe Fe O O O O O O Bi Bi Fe Fe O O O O O O Bi Bi Fe Fe O O O O O O Bi Bi Fe Fe O O O O O O Bi Bi Fe Fe O O O O O O Bi Bi Fe Fe O O O O O O Bi Bi Fe Fe O O O O O O Bi Bi Fe Fe O O O O O O Bi Bi Fe Fe O O O O O O Bi Bi Fe Fe O O O O O O Bi Bi Fe Fe O O O O O O Bi Bi Fe Fe O O O S Sb S S Sb Sb S S Sb S S Sb S S Sb Sb S S Sb S S Sb S S Sb Sb S S Sb S S Sb S S Sb Sb S S Sb S S Sb S S Sb Sb S S Sb S S Sb S S Sb Sb S S Sb S S Sb S S Sb Sb S S Sb S S Sb S S Sb Sb S S Sb S", "substrate_atoms": 140, "positions_from_the_learned_potential_A": [[-4.35, 6.65, 6.94], [-3.63, 2.04, 7.3], [-5.03, 4.12, 7.95], [-2.78, 3.88, 8.2], [-3.08, 0.03, 7.94], [-5.14, 2.3, 8.56], [-5.11, 5.92, 8.44], [-4.99, 0.46, 8.87], [-3.45, 5.9, 9.44], [-1.13, 2.7, 9.54], [-3.77, 2.82, 9.87], [-0.68, 6.09, 9.88], [-2.21, 0.31, 10.71], [-5.58, 0.08, 11.09], [-5.56, 4.1, 11.17], [-2.46, 6.19, 11.03], [-2.42, 2.2, 11.07], [-2.15, 4.31, 11.48], [-0.7, 2.17, 12.19], [-3.83, 6.55, 12.35], [-1.04, 6.59, 12.55], [-3.48, 2.11, 12.7], [-4.98, 4.24, 13.44], [-2.73, 3.97, 13.82], [-2.75, 0.03, 13.82], [-5.25, 2.19, 13.82], [-5.22, 6.13, 13.82], [-5.0, 0.3, 14.21], [-3.45, 6.05, 14.95], [-1.07, 2.65, 15.09], [-3.86, 2.65, 15.33], [-0.66, 6.05, 15.48], [-2.21, 0.3, 16.22], [-5.55, 0.03, 16.6], [-5.52, 3.97, 16.6], [-2.43, 6.13, 16.6], [-2.46, 2.19, 16.6], [-2.18, 4.24, 16.99], [-0.68, 2.11, 17.73], [-3.83, 6.59, 17.87], [-1.04, 6.59, 18.11], [-3.48, 2.11, 18.26], [-4.98, 4.24, 19.0], [-2.73, 3.97, 19.38], [-2.75, 0.03, 19.38], [-5.25, 2.19, 19.38], [-5.22, 6.13, 19.38], [-5.0, 0.3, 19.76], [-3.45, 6.05, 20.5], [-1.03, 2.59, 20.68], [-3.85, 2.59, 20.88], [-0.67, 6.09, 21.03], [-2.19, 0.34, 21.77], [-5.55, 0.1, 22.0], [-5.49, 3.96, 22.11], [-2.38, 6.12, 22.15], [-2.48, 2.22, 22.24], [-2.17, 4.23, 22.48], [-0.69, 2.14, 23.38], [-3.74, 6.69, 23.33], [-1.02, 6.61, 23.72], [-3.51, 1.99, 23.8], [-5.06, 4.34, 24.32], [-3.17, 3.86, 25.42], [-2.72, 7.67, 25.15], [-5.18, 1.85, 24.71], [-5.12, 6.18, 24.58], [-5.19, 0.09, 25.21], [-3.75, 5.93, 25.92], [-4.63, 2.62, 26.26], [-9.94, 6.65, 6.94], [-9.22, 2.04, 7.3], [-10.62, 4.12, 7.95], [-8.37, 3.88, 8.2], [-8.66, 0.03, 7.94], [-10.72, 2.3, 8.56], [-10.7, 5.92, 8.44], [-10.58, 0.46, 8.87], [-9.04, 5.9, 9.44], [-6.71, 2.7, 9.54], [-9.35, 2.82, 9.87], [-6.27, 6.09, 9.88], [-7.8, 0.31, 10.71], [-11.17, 0.08, 11.09], [0.03, 4.1, 11.17], [-8.04, 6.19, 11.03], [-8.01, 2.2, 11.07], [-7.74, 4.31, 11.48], [-6.29, 2.17, 12.19], [-9.42, 6.55, 12.35], [-6.62, 6.59, 12.55], [-9.06, 2.11, 12.7], [-10.56, 4.24, 13.44], [-8.31, 3.97, 13.82], [-8.34, 0.03, 13.82], [-10.84, 2.19, 13.82], [-10.81, 6.13, 13.82], [-10.59, 0.3, 14.21], [-9.03, 6.05, 14.95], [-6.65, 2.65, 15.09], [-9.44, 2.65, 15.33], [-6.24, 6.05, 15.48], [-7.8, 0.3, 16.22], [-11.13, 0.03, 16.6], [-11.11, 3.97, 16.6], [-8.02, 6.13, 16.6], [-8.05, 2.19, 16.6], [-7.77, 4.24, 16.99], [-6.27, 2.11, 17.73], [-9.42, 6.59, 17.87], [-6.62, 6.59, 18.11], [-9.06, 2.11, 18.26], [-10.56, 4.24, 19.0], [-8.31, 3.97, 19.38], [-8.34, 0.03, 19.38], [-10.84, 2.19, 19.38], [-10.81, 6.13, 19.38], [-10.59, 0.3, 19.76], [-9.03, 6.05, 20.5], [-6.65, 2.55, 20.65], [-9.44, 2.61, 20.83], [-6.25, 6.1, 21.0], [-7.78, 0.31, 21.75], [0.0, 0.12, 22.12], [0.01, 3.98, 22.14], [-8.01, 6.14, 22.1], [-8.06, 2.19, 22.09], [-7.8, 4.24, 22.47], [-6.33, 2.14, 23.27], [-9.38, 6.69, 23.35], [-6.72, 6.53, 23.61], [-9.04, 2.06, 23.7], [-10.45, 4.25, 24.48], [-8.25, 4.02, 24.84], [-8.2, 7.81, 24.84], [-10.64, 2.18, 24.84], [-10.71, 6.14, 24.86], [-10.5, 0.3, 25.29], [-8.96, 5.99, 25.81], [-9.33, 2.66, 26.24], [-6.39, 4.09, 49.06], [-4.78, 2.11, 48.4], [-9.23, 2.12, 48.29], [-2.89, 4.08, 47.29], [-8.14, 4.08, 47.12], [-0.75, 2.1, 46.46], [-5.64, 2.12, 46.12], [-10.6, 4.07, 45.44], [-3.91, 4.06, 45.06], [-2.18, 2.1, 44.41], [-7.81, 4.06, 43.4], [-9.55, 2.07, 42.76], [-5.07, 2.1, 42.46], [-0.12, 4.08, 41.67], [-6.28, 4.07, 41.39], [-2.41, 2.08, 40.77], [-8.58, 2.08, 40.5], [-3.63, 4.07, 39.7], [-10.32, 4.09, 39.4], [-0.88, 2.09, 38.76], [-6.46, 4.07, 37.71], [-4.75, 2.13, 37.08], [-9.23, 2.09, 36.78], [-2.98, 4.05, 35.97], [-8.0, 4.05, 35.7], [-0.72, 2.1, 35.07], [-5.72, 2.1, 34.81], [-10.64, 4.06, 34.0], [-3.96, 4.02, 33.71], [-2.25, 2.08, 33.07], [-7.84, 4.13, 32.08], [-9.81, 2.39, 31.36], [-5.01, 2.08, 31.03], [-0.13, 4.14, 30.28], [-6.67, 4.16, 29.96], [-2.85, 2.15, 29.62], [-8.57, 2.3, 29.17], [-3.64, 4.19, 28.34], [-10.19, 3.85, 27.86], [-0.86, 2.16, 27.25], [-6.42, 0.15, 49.06], [-4.76, 6.05, 48.4], [-9.2, 6.06, 48.29], [-2.92, 0.14, 47.29], [-8.17, 0.14, 47.12], [-0.72, 6.04, 46.46], [-5.61, 6.06, 46.12], [-10.63, 0.13, 45.44], [-3.94, 0.12, 45.06], [-2.15, 6.04, 44.41], [-7.84, 0.12, 43.4], [-9.52, 6.01, 42.76], [-5.04, 6.04, 42.46], [-0.15, 0.14, 41.67], [-6.31, 0.13, 41.39], [-2.38, 6.02, 40.77], [-8.55, 6.02, 40.5], [-3.66, 0.13, 39.7], [-10.35, 0.15, 39.4], [-0.86, 6.03, 38.76], [-6.49, 0.13, 37.71], [-4.72, 6.07, 37.08], [-9.2, 6.03, 36.78], [-3.01, 0.11, 35.97], [-8.02, 0.11, 35.7], [-0.69, 6.04, 35.07], [-5.69, 6.04, 34.81], [-10.67, 0.12, 34.0], [-3.99, 0.08, 33.71], [-2.22, 6.02, 33.07], [-7.83, 0.22, 31.98], [-9.64, 6.34, 31.26], [-4.98, 6.16, 31.0], [-0.09, 0.22, 30.16], [-6.42, 0.16, 29.98], [-2.79, 6.17, 29.61], [-8.36, 6.06, 29.14], [-3.7, 0.22, 28.21], [-10.49, 0.15, 27.62], [-0.81, 6.2, 26.99]], "relaxed_positions_A": [[-4.35, 6.65, 6.94], [-3.63, 2.04, 7.3], [-5.03, 4.12, 7.95], [-2.78, 3.88, 8.2], [-3.08, 0.03, 7.94], [-5.14, 2.3, 8.56], [-5.11, 5.92, 8.44], [-4.99, 0.46, 8.87], [-3.45, 5.9, 9.44], [-1.13, 2.7, 9.54], [-3.77, 2.82, 9.87], [-0.68, 6.09, 9.88], [-2.21, 0.31, 10.71], [-5.58, 0.08, 11.09], [-5.56, 4.1, 11.17], [-2.46, 6.19, 11.03], [-2.42, 2.2, 11.07], [-2.15, 4.31, 11.48], [-0.7, 2.17, 12.19], [-3.83, 6.55, 12.35], [-1.04, 6.59, 12.55], [-3.48, 2.11, 12.7], [-4.98, 4.24, 13.44], [-2.73, 3.97, 13.82], [-2.75, 0.03, 13.82], [-5.25, 2.19, 13.82], [-5.22, 6.13, 13.82], [-5.0, 0.3, 14.21], [-3.45, 6.05, 14.95], [-1.07, 2.65, 15.09], [-3.86, 2.65, 15.33], [-0.66, 6.05, 15.48], [-2.21, 0.3, 16.22], [-5.55, 0.03, 16.6], [-5.52, 3.97, 16.6], [-2.43, 6.13, 16.6], [-2.46, 2.19, 16.6], [-2.18, 4.24, 16.99], [-0.68, 2.11, 17.73], [-3.83, 6.59, 17.87], [-1.04, 6.59, 18.11], [-3.48, 2.11, 18.26], [-4.98, 4.24, 19.0], [-2.73, 3.97, 19.38], [-2.75, 0.03, 19.38], [-5.25, 2.19, 19.38], [-5.22, 6.13, 19.38], [-5.0, 0.3, 19.76], [-3.45, 6.05, 20.5], [-1.05, 2.63, 20.68], [-3.86, 2.64, 20.92], [-0.64, 6.07, 21.08], [-2.19, 0.32, 21.75], [-5.57, 0.08, 22.02], [-5.51, 3.94, 22.19], [-2.44, 6.14, 22.18], [-2.51, 2.21, 22.29], [-2.2, 4.26, 22.56], [-0.7, 2.13, 23.4], [-3.8, 6.75, 23.38], [-1.05, 6.64, 23.8], [-3.55, 1.91, 23.83], [-5.05, 4.35, 24.43], [-3.14, 3.87, 25.41], [-2.45, 7.64, 25.23], [-5.17, 1.81, 24.83], [-5.11, 6.27, 24.7], [-5.55, 0.1, 25.36], [-3.62, 5.99, 25.92], [-4.46, 2.55, 26.35], [-9.94, 6.65, 6.94], [-9.22, 2.04, 7.3], [-10.62, 4.12, 7.95], [-8.37, 3.88, 8.2], [-8.66, 0.03, 7.94], [-10.72, 2.3, 8.56], [-10.7, 5.92, 8.44], [-10.58, 0.46, 8.87], [-9.04, 5.9, 9.44], [-6.71, 2.7, 9.54], [-9.35, 2.82, 9.87], [-6.27, 6.09, 9.88], [-7.8, 0.31, 10.71], [-11.17, 0.08, 11.09], [0.03, 4.1, 11.17], [-8.04, 6.19, 11.03], [-8.01, 2.2, 11.07], [-7.74, 4.31, 11.48], [-6.29, 2.17, 12.19], [-9.42, 6.55, 12.35], [-6.62, 6.59, 12.55], [-9.06, 2.11, 12.7], [-10.56, 4.24, 13.44], [-8.31, 3.97, 13.82], [-8.34, 0.03, 13.82], [-10.84, 2.19, 13.82], [-10.81, 6.13, 13.82], [-10.59, 0.3, 14.21], [-9.03, 6.05, 14.95], [-6.65, 2.65, 15.09], [-9.44, 2.65, 15.33], [-6.24, 6.05, 15.48], [-7.8, 0.3, 16.22], [-11.13, 0.03, 16.6], [-11.11, 3.97, 16.6], [-8.02, 6.13, 16.6], [-8.05, 2.19, 16.6], [-7.77, 4.24, 16.99], [-6.27, 2.11, 17.73], [-9.42, 6.59, 17.87], [-6.62, 6.59, 18.11], [-9.06, 2.11, 18.26], [-10.56, 4.24, 19.0], [-8.31, 3.97, 19.38], [-8.34, 0.03, 19.38], [-10.84, 2.19, 19.38], [-10.81, 6.13, 19.38], [-10.59, 0.3, 19.76], [-9.03, 6.05, 20.5], [-6.67, 2.61, 20.63], [-9.45, 2.65, 20.86], [-6.24, 6.06, 21.02], [-7.79, 0.31, 21.71], [0.0, 0.12, 22.1], [-0.01, 3.97, 22.17], [-8.03, 6.12, 22.12], [-8.07, 2.2, 22.12], [-7.82, 4.23, 22.52], [-6.31, 2.1, 23.28], [-9.42, 6.72, 23.36], [-6.73, 6.54, 23.61], [-9.07, 2.0, 23.73], [-10.41, 4.26, 24.51], [-8.21, 4.05, 24.91], [-8.1, 7.83, 24.86], [-10.62, 2.17, 24.88], [-10.64, 6.16, 24.89], [-10.5, 0.3, 25.38], [-8.82, 5.99, 25.83], [-9.25, 2.71, 26.32], [-6.34, 4.07, 49.11], [-4.74, 2.08, 48.45], [-9.18, 2.1, 48.35], [-2.85, 4.05, 47.35], [-8.09, 4.06, 47.17], [-0.7, 2.08, 46.52], [-5.59, 2.09, 46.18], [-10.55, 4.04, 45.49], [-3.87, 4.04, 45.11], [-2.13, 2.07, 44.46], [-7.77, 4.03, 43.45], [-9.5, 2.04, 42.82], [-5.02, 2.08, 42.52], [-0.08, 4.06, 41.72], [-6.24, 4.05, 41.44], [-2.36, 2.06, 40.82], [-8.53, 2.06, 40.55], [-3.58, 4.05, 39.75], [-10.27, 4.07, 39.46], [-0.84, 2.07, 38.81], [-6.42, 4.04, 37.76], [-4.7, 2.1, 37.13], [-9.18, 2.06, 36.83], [-2.93, 4.03, 36.02], [-7.95, 4.02, 35.75], [-0.67, 2.08, 35.13], [-5.67, 2.08, 34.86], [-10.6, 4.04, 34.05], [-3.91, 4.0, 33.76], [-2.2, 2.06, 33.12], [-7.8, 4.12, 32.14], [-9.77, 2.46, 31.46], [-4.97, 2.09, 31.09], [-0.1, 4.17, 30.36], [-6.65, 4.19, 30.01], [-2.84, 2.17, 29.64], [-8.56, 2.31, 29.25], [-3.61, 4.23, 28.37], [-10.15, 3.83, 27.92], [-0.84, 2.16, 27.3], [-6.37, 0.13, 49.11], [-4.71, 6.02, 48.45], [-9.16, 6.04, 48.35], [-2.87, 0.11, 47.35], [-8.12, 0.12, 47.17], [-0.68, 6.02, 46.52], [-5.57, 6.03, 46.18], [-10.58, 0.1, 45.49], [-3.89, 0.1, 45.11], [-2.1, 6.01, 44.46], [-7.79, 0.09, 43.45], [-9.47, 5.98, 42.82], [-5.0, 6.02, 42.52], [-0.11, 0.12, 41.72], [-6.26, 0.11, 41.44], [-2.34, 6.0, 40.82], [-8.5, 6.0, 40.55], [-3.61, 0.11, 39.75], [-10.3, 0.13, 39.46], [-0.81, 6.01, 38.81], [-6.44, 0.1, 37.76], [-4.67, 6.04, 37.13], [-9.16, 6.0, 36.83], [-2.96, 0.09, 36.02], [-7.98, 0.08, 35.75], [-0.65, 6.02, 35.13], [-5.65, 6.02, 34.86], [-10.63, 0.1, 34.05], [-3.94, 0.06, 33.76], [-2.18, 6.0, 33.12], [-7.81, 0.25, 32.03], [-9.64, 6.38, 31.32], [-4.96, 6.17, 31.06], [-0.05, 0.22, 30.19], [-6.4, 0.19, 30.04], [-2.77, 6.2, 29.66], [-8.33, 6.07, 29.21], [-3.7, 0.23, 28.24], [-10.44, 0.17, 27.66], [-0.79, 6.24, 27.04]], "largest_force_eV_per_A": 0.066}, "notes_on_the_results": {"warnings": ["BiFeO₃'s bare levels, and so the dipole, are those of its partly filled plane, and may be far from a real surface's. So may the line-up, where the crystals hardly bond."]}, "run_times": ["structure search with the learned potential PET-MAD and D3 (220 atoms): 1,051 s on 16 vCPUs (AMD EPYC).", "r²SCAN+rVV10 potentials and edges of a bulk crystal in our DFT code, 2 runs (10 to 20 atoms): 6 to 40 s each on 16 vCPUs (AMD EPYC).", "HSE06 band edges of a bulk crystal in our DFT code, 2 runs (10 to 20 atoms): 18 to 28 s each on 16 vCPUs (AMD EPYC).", "r²SCAN+rVV10 relaxation of a slab in our DFT code, 7 runs (80 to 220 atoms): 72 to 3,855 s each on 16 vCPUs (AMD EPYC, Intel Xeon).", "r²SCAN+rVV10 single point of a slab in our DFT code, 3 runs (220 atoms): 390 to 568 s each on 60 vCPUs (AMD EPYC, Intel Xeon).", "r²SCAN+rVV10 single point of a slab in our DFT code, 4 runs (80 to 140 atoms): 38 to 240 s each on 16 vCPUs (AMD EPYC)."]}